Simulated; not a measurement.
{"series": "Pairs of Mg on a site of Al with a defect on a site of O in θ-Al2O3, at the charge 0", "what_changes": "the partner", "about": "These values are gathered from the members' own records, and the series may have further members that aren't given here. A pair of members is compared in the methods that have both. The methods disagree on it if two put it in opposite orders, each by more than any stated margin, and it's otherwise too close to tell if one is within that margin. Signs are counted likewise. A percentage is null where the mean size is within the margin. Agreement between methods doesn't show that they're right.", "quantities": [{"quantity": "the relaxation volume, in Å³", "methods_and_checks": ["Plane-wave PAW DFT, from supercells' stresses, with each method on its own lattice. Against measurements, and as a share of their mean size, HSE06 missed the volumes of 12 dopants in Si, Ge, GaAs and diamond by 20% on average, the pressure shifts of 16 levels in Si, Ge, GaAs and InP by 19%, and the traceless dipoles of 6 defects in Si and diamond by 26%, with every clear sign right. Most of those levels' shifts are largely the band's own. No other host was checked, and so no oxide or nitride."], "members": [{"member": "F on a site of O", "HSE06": 5.7, "DD-r²SCAN": 5.3, "r²SCAN": 5.4, "HSEsol": 5.4}, {"member": "N on a site of O", "HSE06": 8.3, "DD-r²SCAN": 8.1, "r²SCAN": 8.2}], "agreement": {"margin": 0.7, "all methods": {"on_each_member's_sign": {"agree": 2, "disagree": 0}, "on_each_pair's_order": {"agree": 1, "disagree": 0}}, "DD-r²SCAN against HSE06": {"on_each_member's_sign": {"agree": 2, "disagree": 0}, "on_each_pair's_order": {"agree": 1, "disagree": 0}, "mean_difference": -0.3, "mean_absolute_difference_as_percent_of_the_mean_size": 4.3, "mean_absolute_difference_in_changes_between_members_as_percent_of_their_mean_size": 7.7}, "r²SCAN against HSE06": {"on_each_member's_sign": {"agree": 2, "disagree": 0}, "on_each_pair's_order": {"agree": 1, "disagree": 0}, "mean_difference": -0.2, "mean_absolute_difference_as_percent_of_the_mean_size": 2.9, "mean_absolute_difference_in_changes_between_members_as_percent_of_their_mean_size": 7.7}}}]}